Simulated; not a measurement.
{"material": "Pna2₁ MgGeN₂(100) on I-42d CuAlS₂(103)", "family": "junctions of semiconductors and insulators", "design": {"substrate": "CuAlS2", "film": "MgGeN2", "fit": 1}, "method": "One abrupt interface between two stoichiometric slabs in vacuum, at 0 K, with the film strained to the substrate. Indices are on the axes of each space group's standard setting. Each crystal was relaxed beforehand in r²SCAN+rVV10 in VASP. The learned potential PET-MAD ranked its faces and endings, and with D3 chose the arrangement, and but for magnetic metals and some other magnets set the film's thinning and inner displacements and each slab's far face, which DFT holds as they are. r²SCAN+rVV10 in our DFT code (PAW, 480 eV, dipole correction) relaxed up to 6 Å on each side of the interface, and the same atoms of each slab alone, for up to three pairs of endings. The values are those of the pair with the highest work of separation less the cost of its two cuts, which is the potential's less what the bare slabs gain in DFT. Band edges are those of the unstrained bulk crystals in HSE06, plus any spin–orbit shift from r²SCAN in VASP, lined up by the atoms' potentials in each slab's middle, and followed to the interface along any field there.", "check_against_measurements": {"summary": "The valence offsets were compared with published measurements on 103 pairs, whatever face was measured, and the conduction offsets on 40, many of them derived from measured gaps. They were 0.91 and 0.93 eV off (root mean square). Half of the valence offsets were within 0.38 eV, but 19 missed by over 1 eV, and the worst by 3.9 eV. Sorted afterwards, those with a face that is said to be made neutral by a partly filled plane, or with a warning of a field, did no better than predicting no change, and those with a gap of over 6 eV were about 1.2 eV off. The work and the dipole are unchecked. About a fifth of the library was added after this comparison: most of its magnets, ordered alloys and semimetals, every crystal of over 24 atoms, and those with Pr, Nd or a noble gas.", "properties": {"valence offset": {"bar": "missed, with a mean error in a change of 0.92 eV, against a bar of 0.35 and 1.76 for predicting no change", "least_change_taken_as_resolved": "0.95 eV"}, "conduction offset": {"bar": "missed, with a mean error in a change of 0.70 eV, against a bar of 0.35 and 1.42 for predicting no change", "least_change_taken_as_resolved": "0.95 eV"}}}, "known_limit": "Our DFT code often warns that a k-mesh, which is shifted off Γ, lacks the crystal's symmetry. For 107 bulk crystals with that warning, the HSE06 gaps were within 0.1 eV of VASP's. Its effect on the slabs is untested.", "warnings": ["Nothing tests how far the two crystals would react in time, or whether this interface could be grown. Other faces, endings or oxygen contents can give very different values."], "substrate": {"formula": "CuAlS2", "space_group": "I-42d", "lattice_lengths_A": [5.277, 5.277, 10.446], "face": "(103)", "cells_in_the_ending": 1, "outer_planes_before_relaxing": "S, Al at 0.4 Å, S at 0.7 Å, Al at 1.1 Å", "on_the_relaxed_bare_face": "each element's outermost atom lies at a depth of 0.0 Å for S, 1.1 Å for Al and 2.0 Å for Cu", "hse06_gap_eV": 3.14, "r2scan_rvv10_gap_without_spin_orbit_coupling_eV": 2.24, "spin_orbit_coupling_included": true, "bare_ionisation_energy_eV": 7.01, "bare_electron_affinity_eV": 3.87}, "film": {"formula": "MgGeN2", "space_group": "Pna2_1", "lattice_lengths_A": [5.491, 6.593, 5.162], "face": "(100)", "cells_in_the_ending": 1, "outer_planes_before_relaxing": "MgGeN₂, MgGeN₂ at 1.0 Å, MgGeN₂ at 2.9 Å", "on_the_relaxed_bare_face": "each element's outermost atom lies at a depth of 0.0 Å for N, 0.1 Å for Mg and 0.5 Å for Ge", "note": "The lattice lengths are the unstrained crystal's, and the bare levels the strained film's.", "hse06_gap_eV": 4.17, "r2scan_rvv10_gap_without_spin_orbit_coupling_eV": 3.33, "spin_orbit_coupling_included": true, "bare_ionisation_energy_eV": 6.44, "bare_electron_affinity_eV": 2.28}, "fit": "3 cells of MgGeN₂(100) on 2 of CuAlS₂(103), with [001] along [010], in 100.1 Å² and 280 atoms; the film is strained by +2.2% and −4.1% in the plane and +1.2% along its normal", "values": {"valence_offset_eV": -1.25, "conduction_offset_eV": -0.22, "work_of_separation_J_per_m2": 1.62, "shortest_distance_across_A": 1.76, "interface_dipole_eV": -1.81, "alignment": "staggered (type II), with the lower conduction edge in MgGeN₂ and the higher valence edge in CuAlS₂"}, "standard_errors": {}, "definitions": {"valence_offset_eV": "The film's valence edge less the substrate's.", "conduction_offset_eV": "The film's conduction edge less the substrate's.", "work_of_separation_J_per_m2": "The energy to part the interface into two relaxed slabs, with the film still strained.", "shortest_distance_across_A": "The shortest distance between an atom of the substrate and one of the film.", "interface_dipole_eV": "How far joining raises the film's levels against the substrate's, from where a common vacuum level puts them."}, "search": ["the learned potential PET-MAD, with D3's dispersion, relaxed 64 placings of 2 pairs of endings, and has a work of separation of 1.67 J/m² for this one", "CuAlS₂ ends, before relaxing and in one cell of its face, in S, Al at 0.4 Å, S at 0.7 Å, Al at 1.1 Å", "MgGeN₂ ends, before relaxing and in one cell of its face, in MgGeN₂, MgGeN₂ at 1.0 Å, MgGeN₂ at 2.9 Å"], "other_endings": ["in the same DFT with CuAlS₂ ending in Cu, S at 0.4 Å, Cu at 0.7 Å, S at 1.1 Å, which ranks 0.46 J/m² behind: valence offset −0.76 eV, conduction offset +0.27 eV, dipole −0.89 eV and work of separation 1.17 J/m², with a bare ionisation energy of 6.56 eV for CuAlS₂ and N–Cu nearest across (its joined cell's furthest atom, of Cu, moved 1.82 Å; less sure, for a rearranged joined cell and the start of a reaction or of mixing)"], "bonding": "shortest distance across 1.76 Å (N–S, the film's atom first); contacts within 1.17 times their covalent radii and 0.7 Å of both atoms' shortest: N–S 1.0 per nm² at 1.76 Å, N–Al 4.0 per nm² at 1.84–1.98 Å, Ge–S 1.0 per nm² at 2.26 Å, Ge–Al 1.0 per nm² at 2.41 Å, Mg–S 3.0 per nm² at 2.59–2.75 Å", "structure": {"cell_A": [[5.277, 0.0, 0.0], [0.0, 18.967, 0.0], [0.0, 0.0, 51.84]], "symbols": "Cu S Cu S Al S Al S Cu S Cu S Al S Al S Cu S Cu S Al S Al S Cu S Cu S Al S Al S Cu S Cu S Al S Al S Cu S Cu S Al S Al S Cu S Cu S Al S Al S Cu S Cu S Al S Al S Cu S Cu S Al S Al S Cu S Cu S Al S Al S Cu S Cu S Al S Al S Cu S Cu S Al S Al S Cu S Cu S Al S Al S Cu S Cu S Al S Al S N Mg Ge N N Ge Mg N N Mg Ge N N Ge Mg N N Mg Ge N N Ge Mg N N Mg Ge N N Ge Mg N N Mg Ge N N Ge Mg N N Mg Ge N N Ge Mg N N Mg Ge N N Ge Mg N N Mg Ge N N Ge Mg N N Mg Ge N N Ge Mg N N Mg Ge N N Ge Mg N N Mg Ge N N Ge Mg N N Mg Ge N N Ge Mg N N Mg Ge N N Ge Mg N N Mg Ge N N Ge Mg N N Mg Ge N N Ge Mg N N Mg Ge N N Ge Mg N N Mg Ge N N Ge Mg N N Mg Ge N N Ge Mg N N Mg Ge N N Ge Mg N N Mg Ge N N Ge Mg N N Mg Ge N N Ge Mg N", "substrate_atoms": 112, "positions_from_the_learned_potential_A": [[2.49, 5.1, 7.2], [1.0, 3.79, 6.52], [2.2, 2.19, 7.58], [1.25, 0.19, 7.09], [4.82, 8.17, 8.26], [4.05, 6.07, 8.28], [0.07, 4.16, 8.48], [3.98, 2.37, 8.94], [0.27, 0.52, 9.1], [1.29, 8.3, 9.65], [2.58, 6.42, 10.03], [1.3, 4.55, 10.37], [2.66, 2.77, 10.72], [1.33, 0.96, 11.1], [0.01, 8.64, 11.49], [3.96, 6.84, 11.85], [5.28, 4.99, 12.2], [3.92, 3.17, 12.56], [5.28, 1.35, 12.92], [1.32, 8.98, 13.27], [2.64, 7.19, 13.65], [1.35, 5.37, 14.01], [2.64, 3.55, 14.38], [1.32, 1.76, 14.76], [5.28, 9.39, 15.1], [3.92, 7.57, 15.47], [5.28, 5.75, 15.83], [3.96, 3.9, 16.18], [5.28, 2.11, 16.56], [3.99, 0.29, 16.92], [2.64, 7.96, 17.28], [1.32, 6.16, 17.67], [2.64, 4.32, 18.01], [1.28, 2.49, 18.37], [2.64, 0.67, 18.74], [3.96, 8.31, 19.08], [5.28, 6.52, 19.46], [3.99, 4.7, 19.83], [5.28, 2.88, 20.19], [3.96, 1.09, 20.57], [2.64, 8.72, 20.92], [1.33, 6.9, 21.34], [2.81, 5.2, 21.78], [1.45, 3.31, 21.87], [2.65, 1.46, 22.34], [4.0, 9.05, 22.72], [0.22, 7.38, 23.28], [4.16, 5.6, 23.62], [0.22, 3.77, 23.72], [4.2, 1.89, 23.93], [5.26, 18.86, 24.32], [1.58, 7.49, 25.23], [3.17, 5.75, 25.66], [1.74, 3.99, 25.39], [3.19, 2.28, 25.86], [1.54, 0.68, 25.87], [5.13, 14.59, 7.2], [3.64, 13.27, 6.52], [4.83, 11.67, 7.58], [3.89, 9.68, 7.09], [2.18, 17.65, 8.26], [1.41, 15.55, 8.28], [2.71, 13.65, 8.48], [1.35, 11.86, 8.94], [2.91, 10.0, 9.1], [3.93, 17.78, 9.65], [5.22, 15.9, 10.03], [3.94, 14.03, 10.37], [0.02, 12.26, 10.72], [3.97, 10.44, 11.1], [2.64, 18.13, 11.49], [1.32, 16.32, 11.85], [2.64, 14.47, 12.2], [1.28, 12.65, 12.56], [2.64, 10.83, 12.92], [3.96, 18.47, 13.27], [5.28, 16.68, 13.65], [3.99, 14.86, 14.01], [5.28, 13.03, 14.38], [3.96, 11.24, 14.76], [2.64, 18.88, 15.1], [1.28, 17.06, 15.47], [2.64, 15.24, 15.83], [1.32, 13.39, 16.18], [2.64, 11.6, 16.56], [1.35, 9.78, 16.92], [5.28, 17.44, 17.28], [3.96, 15.65, 17.67], [5.28, 13.8, 18.01], [3.92, 11.98, 18.37], [5.28, 10.16, 18.74], [1.32, 17.79, 19.08], [2.64, 16.0, 19.46], [1.35, 14.18, 19.83], [2.64, 12.36, 20.19], [1.32, 10.57, 20.57], [5.15, 18.11, 20.84], [3.86, 16.31, 21.32], [0.09, 14.54, 21.76], [3.9, 12.75, 21.97], [5.2, 10.93, 22.32], [1.34, 18.61, 22.53], [2.48, 16.76, 23.12], [1.01, 15.15, 23.76], [2.19, 13.21, 23.49], [1.14, 11.29, 24.12], [2.48, 9.49, 24.49], [3.71, 17.33, 24.87], [4.51, 15.4, 25.58], [3.51, 13.46, 25.3], [4.88, 11.81, 25.95], [4.26, 9.57, 25.93], [1.59, 1.06, 45.32], [3.56, 1.13, 45.23], [3.54, 16.96, 44.78], [1.81, 17.01, 45.05], [4.46, 18.44, 44.43], [1.08, 18.6, 44.41], [1.04, 15.3, 44.32], [4.24, 15.42, 44.15], [1.57, 18.57, 42.55], [3.68, 18.51, 42.42], [3.65, 15.31, 42.33], [1.8, 15.22, 42.32], [4.46, 1.2, 41.59], [1.05, 1.08, 41.56], [1.04, 16.92, 41.48], [4.22, 16.8, 41.39], [1.59, 0.99, 39.77], [3.69, 1.11, 39.68], [3.66, 16.9, 39.6], [1.8, 17.01, 39.55], [4.43, 18.38, 38.83], [1.02, 18.49, 38.77], [1.05, 15.31, 38.69], [4.23, 15.44, 38.6], [1.59, 18.6, 36.99], [3.69, 18.47, 36.9], [3.66, 15.33, 36.83], [1.8, 15.22, 36.77], [4.44, 1.21, 36.05], [1.02, 1.1, 35.99], [1.05, 16.92, 35.92], [4.23, 16.8, 35.83], [1.59, 0.99, 34.22], [3.69, 1.11, 34.12], [3.66, 16.9, 34.05], [1.8, 17.01, 33.99], [4.43, 18.38, 33.27], [1.02, 18.49, 33.21], [1.05, 15.31, 33.14], [4.23, 15.44, 33.05], [1.6, 18.6, 31.46], [3.72, 18.46, 31.34], [3.73, 15.34, 31.25], [1.86, 15.24, 31.22], [4.44, 1.23, 30.55], [1.02, 1.13, 30.52], [1.14, 16.93, 30.34], [4.3, 16.79, 30.25], [1.63, 1.08, 28.8], [3.69, 1.07, 28.63], [3.89, 16.92, 28.41], [2.01, 17.04, 28.35], [4.62, 18.45, 27.84], [1.13, 18.57, 27.82], [1.26, 15.29, 27.73], [4.55, 15.46, 27.44], [1.59, 7.38, 45.32], [3.56, 7.45, 45.23], [3.54, 4.31, 44.78], [1.81, 4.37, 45.05], [4.46, 5.79, 44.43], [1.08, 5.95, 44.41], [1.04, 2.65, 44.32], [4.24, 2.77, 44.15], [1.57, 5.93, 42.55], [3.68, 5.87, 42.42], [3.65, 2.66, 42.33], [1.8, 2.58, 42.32], [4.46, 7.53, 41.59], [1.05, 7.4, 41.56], [1.04, 4.27, 41.48], [4.22, 4.16, 41.39], [1.59, 7.31, 39.77], [3.69, 7.44, 39.68], [3.66, 4.26, 39.6], [1.8, 4.37, 39.55], [4.43, 5.74, 38.83], [1.02, 5.85, 38.77], [1.05, 2.67, 38.69], [4.23, 2.79, 38.6], [1.59, 5.95, 36.99], [3.69, 5.83, 36.9], [3.66, 2.69, 36.83], [1.8, 2.57, 36.77], [4.44, 7.53, 36.05], [1.02, 7.42, 35.99], [1.05, 4.27, 35.92], [4.23, 4.15, 35.83], [1.59, 7.31, 34.22], [3.69, 7.44, 34.12], [3.66, 4.26, 34.05], [1.8, 4.37, 33.99], [4.43, 5.74, 33.27], [1.02, 5.85, 33.21], [1.05, 2.67, 33.14], [4.23, 2.79, 33.05], [1.53, 5.94, 31.43], [3.63, 5.82, 31.35], [3.64, 2.71, 31.27], [1.78, 2.63, 31.26], [4.38, 7.5, 30.45], [0.97, 7.41, 30.43], [0.96, 4.27, 30.38], [4.13, 4.19, 30.16], [1.46, 7.26, 28.61], [3.59, 7.38, 28.51], [3.47, 4.17, 28.39], [1.6, 4.31, 28.45], [4.17, 5.69, 27.36], [0.87, 5.79, 27.59], [0.83, 2.59, 27.53], [4.04, 2.7, 27.43], [1.59, 13.7, 45.32], [3.56, 13.77, 45.23], [3.54, 10.63, 44.78], [1.81, 10.69, 45.05], [4.46, 12.12, 44.43], [1.08, 12.28, 44.41], [1.04, 8.98, 44.32], [4.24, 9.1, 44.15], [1.57, 12.25, 42.55], [3.68, 12.19, 42.42], [3.65, 8.99, 42.33], [1.8, 8.9, 42.32], [4.46, 13.85, 41.59], [1.05, 13.72, 41.56], [1.04, 10.59, 41.48], [4.22, 10.48, 41.39], [1.59, 13.63, 39.77], [3.69, 13.76, 39.68], [3.66, 10.58, 39.6], [1.8, 10.69, 39.55], [4.43, 12.06, 38.83], [1.02, 12.17, 38.77], [1.05, 8.99, 38.69], [4.23, 9.12, 38.6], [1.59, 12.28, 36.99], [3.69, 12.15, 36.9], [3.66, 9.01, 36.83], [1.8, 8.9, 36.77], [4.44, 13.85, 36.05], [1.02, 13.74, 35.99], [1.05, 10.6, 35.92], [4.23, 10.47, 35.83], [1.59, 13.63, 34.22], [3.69, 13.76, 34.12], [3.66, 10.58, 34.05], [1.8, 10.69, 33.99], [4.43, 12.06, 33.27], [1.02, 12.17, 33.21], [1.05, 8.99, 33.14], [4.23, 9.12, 33.05], [1.61, 12.26, 31.45], [3.71, 12.18, 31.35], [3.64, 8.99, 31.29], [1.78, 8.88, 31.2], [4.52, 13.85, 30.48], [1.1, 13.74, 30.47], [1.05, 10.6, 30.35], [4.23, 10.46, 30.36], [1.78, 13.62, 28.73], [3.88, 13.77, 28.48], [3.7, 10.57, 28.6], [1.87, 10.6, 28.44], [4.58, 11.97, 27.85], [1.28, 12.18, 27.64], [1.06, 8.96, 27.45], [4.23, 9.08, 27.6]], "relaxed_positions_A": [[2.49, 5.1, 7.2], [1.0, 3.79, 6.52], [2.2, 2.19, 7.58], [1.25, 0.19, 7.09], [4.82, 8.17, 8.26], [4.05, 6.07, 8.28], [0.07, 4.16, 8.48], [3.98, 2.37, 8.94], [0.27, 0.52, 9.1], [1.29, 8.3, 9.65], [2.58, 6.42, 10.03], [1.3, 4.55, 10.37], [2.66, 2.77, 10.72], [1.33, 0.96, 11.1], [0.01, 8.64, 11.49], [3.96, 6.84, 11.85], [5.28, 4.99, 12.2], [3.92, 3.17, 12.56], [5.28, 1.35, 12.92], [1.32, 8.98, 13.27], [2.64, 7.19, 13.65], [1.35, 5.37, 14.01], [2.64, 3.55, 14.38], [1.32, 1.76, 14.76], [5.28, 9.39, 15.1], [3.92, 7.57, 15.47], [5.28, 5.75, 15.83], [3.96, 3.9, 16.18], [5.28, 2.11, 16.56], [3.99, 0.29, 16.92], [2.64, 7.96, 17.28], [1.32, 6.16, 17.67], [2.64, 4.32, 18.01], [1.28, 2.49, 18.37], [2.64, 0.67, 18.74], [3.96, 8.31, 19.08], [5.28, 6.52, 19.46], [3.99, 4.7, 19.83], [5.28, 2.88, 20.19], [3.96, 1.09, 20.57], [2.64, 8.72, 20.91], [1.32, 6.91, 21.35], [2.8, 5.19, 21.75], [1.45, 3.3, 21.89], [2.64, 1.45, 22.34], [3.99, 9.04, 22.75], [0.22, 7.39, 23.28], [4.18, 5.6, 23.61], [0.25, 3.78, 23.75], [4.17, 1.93, 23.96], [5.22, 18.89, 24.33], [1.6, 7.45, 25.33], [3.24, 5.76, 25.65], [1.74, 4.05, 25.45], [3.16, 2.27, 25.89], [1.5, 0.7, 25.9], [5.13, 14.59, 7.2], [3.64, 13.27, 6.52], [4.83, 11.67, 7.58], [3.89, 9.68, 7.09], [2.18, 17.65, 8.26], [1.41, 15.55, 8.28], [2.71, 13.65, 8.48], [1.35, 11.86, 8.94], [2.91, 10.0, 9.1], [3.93, 17.78, 9.65], [5.22, 15.9, 10.03], [3.94, 14.03, 10.37], [0.02, 12.26, 10.72], [3.97, 10.44, 11.1], [2.64, 18.13, 11.49], [1.32, 16.32, 11.85], [2.64, 14.47, 12.2], [1.28, 12.65, 12.56], [2.64, 10.83, 12.92], [3.96, 18.47, 13.27], [5.28, 16.68, 13.65], [3.99, 14.86, 14.01], [5.28, 13.03, 14.38], [3.96, 11.24, 14.76], [2.64, 18.88, 15.1], [1.28, 17.06, 15.47], [2.64, 15.24, 15.83], [1.32, 13.39, 16.18], [2.64, 11.6, 16.56], [1.35, 9.78, 16.92], [5.28, 17.44, 17.28], [3.96, 15.65, 17.67], [5.28, 13.8, 18.01], [3.92, 11.98, 18.37], [5.28, 10.16, 18.74], [1.32, 17.79, 19.08], [2.64, 16.0, 19.46], [1.35, 14.18, 19.83], [2.64, 12.36, 20.19], [1.32, 10.57, 20.57], [5.16, 18.12, 20.85], [3.85, 16.31, 21.34], [0.09, 14.53, 21.76], [3.9, 12.74, 21.97], [5.19, 10.92, 22.32], [1.33, 18.61, 22.56], [2.47, 16.74, 23.13], [0.99, 15.14, 23.8], [2.16, 13.2, 23.48], [1.1, 11.28, 24.15], [2.49, 9.53, 24.52], [3.69, 17.33, 24.89], [4.5, 15.39, 25.59], [3.52, 13.44, 25.29], [4.86, 11.8, 25.96], [4.27, 9.52, 25.95], [1.58, 1.04, 45.36], [3.56, 1.11, 45.26], [3.53, 16.94, 44.81], [1.81, 16.99, 45.08], [4.45, 18.42, 44.46], [1.08, 18.58, 44.45], [1.03, 15.28, 44.35], [4.23, 15.4, 44.19], [1.57, 18.55, 42.58], [3.67, 18.49, 42.45], [3.64, 15.29, 42.36], [1.8, 15.2, 42.35], [4.45, 1.18, 41.62], [1.04, 1.06, 41.59], [1.04, 16.89, 41.51], [4.21, 16.78, 41.42], [1.58, 0.97, 39.8], [3.68, 1.09, 39.71], [3.66, 16.88, 39.64], [1.79, 16.99, 39.58], [4.43, 18.36, 38.86], [1.02, 18.47, 38.8], [1.04, 15.29, 38.72], [4.22, 15.42, 38.63], [1.58, 18.58, 37.03], [3.68, 18.45, 36.93], [3.66, 15.31, 36.86], [1.79, 15.2, 36.8], [4.43, 1.19, 36.08], [1.02, 1.07, 36.02], [1.04, 16.9, 35.95], [4.22, 16.77, 35.86], [1.58, 0.97, 34.25], [3.68, 1.09, 34.16], [3.66, 16.88, 34.08], [1.79, 16.99, 34.02], [4.43, 18.36, 33.3], [1.02, 18.47, 33.25], [1.04, 15.29, 33.17], [4.22, 15.42, 33.08], [1.6, 18.58, 31.49], [3.71, 18.44, 31.37], [3.72, 15.31, 31.27], [1.85, 15.23, 31.26], [4.43, 1.22, 30.58], [1.02, 1.11, 30.55], [1.13, 16.91, 30.35], [4.3, 16.77, 30.28], [1.63, 1.06, 28.84], [3.69, 1.05, 28.66], [3.89, 16.89, 28.43], [2.01, 17.02, 28.38], [4.62, 18.44, 27.89], [1.13, 18.56, 27.83], [1.29, 15.26, 27.7], [4.56, 15.44, 27.46], [1.58, 7.36, 45.36], [3.56, 7.43, 45.26], [3.53, 4.29, 44.81], [1.81, 4.35, 45.08], [4.45, 5.77, 44.46], [1.08, 5.93, 44.45], [1.03, 2.63, 44.35], [4.23, 2.75, 44.19], [1.57, 5.91, 42.58], [3.67, 5.85, 42.45], [3.64, 2.64, 42.36], [1.8, 2.56, 42.35], [4.45, 7.51, 41.62], [1.04, 7.38, 41.59], [1.04, 4.25, 41.51], [4.21, 4.14, 41.42], [1.58, 7.29, 39.8], [3.68, 7.42, 39.71], [3.66, 4.23, 39.64], [1.79, 4.35, 39.58], [4.43, 5.71, 38.86], [1.02, 5.83, 38.8], [1.04, 2.65, 38.72], [4.22, 2.77, 38.63], [1.58, 5.93, 37.03], [3.68, 5.81, 36.93], [3.66, 2.67, 36.86], [1.79, 2.55, 36.8], [4.43, 7.51, 36.08], [1.02, 7.4, 36.02], [1.04, 4.25, 35.95], [4.22, 4.13, 35.86], [1.58, 7.29, 34.25], [3.68, 7.42, 34.16], [3.66, 4.23, 34.08], [1.79, 4.35, 34.02], [4.43, 5.71, 33.3], [1.02, 5.83, 33.25], [1.04, 2.65, 33.17], [4.22, 2.77, 33.08], [1.53, 5.92, 31.45], [3.63, 5.81, 31.38], [3.63, 2.69, 31.3], [1.77, 2.62, 31.29], [4.37, 7.48, 30.47], [0.96, 7.39, 30.45], [0.95, 4.25, 30.41], [4.12, 4.18, 30.18], [1.45, 7.23, 28.63], [3.57, 7.37, 28.54], [3.46, 4.15, 28.42], [1.58, 4.31, 28.47], [4.18, 5.68, 27.38], [0.82, 5.77, 27.65], [0.81, 2.56, 27.56], [4.02, 2.69, 27.46], [1.58, 13.68, 45.36], [3.56, 13.75, 45.26], [3.53, 10.61, 44.81], [1.81, 10.67, 45.08], [4.45, 12.09, 44.46], [1.08, 12.26, 44.45], [1.03, 8.95, 44.35], [4.23, 9.07, 44.19], [1.57, 12.23, 42.58], [3.67, 12.17, 42.45], [3.64, 8.97, 42.36], [1.8, 8.88, 42.35], [4.45, 13.83, 41.62], [1.04, 13.7, 41.59], [1.04, 10.57, 41.51], [4.21, 10.46, 41.42], [1.58, 13.61, 39.8], [3.68, 13.74, 39.71], [3.66, 10.56, 39.64], [1.79, 10.67, 39.58], [4.43, 12.04, 38.86], [1.02, 12.15, 38.8], [1.04, 8.97, 38.72], [4.22, 9.09, 38.63], [1.58, 12.26, 37.03], [3.68, 12.13, 36.93], [3.66, 8.99, 36.86], [1.79, 8.88, 36.8], [4.43, 13.83, 36.08], [1.02, 13.72, 36.02], [1.04, 10.58, 35.95], [4.22, 10.45, 35.86], [1.58, 13.61, 34.25], [3.68, 13.74, 34.16], [3.66, 10.56, 34.08], [1.79, 10.67, 34.02], [4.43, 12.04, 33.3], [1.02, 12.15, 33.25], [1.04, 8.97, 33.17], [4.22, 9.09, 33.08], [1.61, 12.24, 31.49], [3.71, 12.16, 31.38], [3.64, 8.97, 31.31], [1.77, 8.85, 31.22], [4.52, 13.83, 30.5], [1.11, 13.73, 30.49], [1.05, 10.59, 30.37], [4.24, 10.44, 30.39], [1.79, 13.61, 28.76], [3.88, 13.74, 28.49], [3.69, 10.56, 28.63], [1.85, 10.58, 28.48], [4.57, 11.95, 27.86], [1.27, 12.17, 27.65], [1.05, 8.96, 27.5], [4.23, 9.05, 27.64]], "largest_force_eV_per_A": 0.07}, "run_times": ["structure search with the learned potential PET-MAD and D3 (280 atoms): 1,003 s on 16 vCPUs (AMD EPYC).", "r²SCAN+rVV10 potentials and edges of a bulk crystal in our DFT code, 2 runs (8 to 16 atoms): 6 to 9 s each on 16 vCPUs (AMD EPYC).", "HSE06 band edges of a bulk crystal in our DFT code, 2 runs (8 to 16 atoms): 14 to 15 s each on 16 vCPUs (AMD EPYC).", "r²SCAN+rVV10 relaxation of a slab in our DFT code, 5 runs (112 to 280 atoms): 160 to 6,642 s each on 16 vCPUs (Intel Xeon).", "r²SCAN+rVV10 single point of a slab in our DFT code, 5 runs (112 to 280 atoms): 54 to 1,023 s each on 16 vCPUs (AMD EPYC, Intel Xeon)."]}